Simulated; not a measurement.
{"material": "Fd-3m MgSc₂S₄(100) on I4/mmm Ca₄Sb₂O(001)", "family": "junctions of semiconductors and insulators", "design": {"substrate": "Ca4Sb2O", "film": "MgSc2S4", "fit": 1}, "method": "One abrupt interface between two stoichiometric slabs in vacuum, at 0 K, with the film strained to the substrate. Indices are on the axes of each space group's standard setting. Each crystal was relaxed beforehand in r²SCAN+rVV10 in VASP. The learned potential PET-MAD ranked its faces and endings, and with D3 chose the arrangement, and but for magnetic metals and some other magnets set the film's thinning and inner displacements and each slab's far face, which DFT holds as they are. r²SCAN+rVV10 in our DFT code (PAW, 480 eV, dipole correction) relaxed up to 6 Å on each side of the interface, and the same atoms of each slab alone, for up to three pairs of endings. The values are those of the pair with the highest work of separation less the cost of its two cuts, which is the potential's less what the bare slabs gain in DFT. A further search with PET-MAD and D3 then tried MgSc₂S₄(100) ending in a chessboard of its tetrahedral cations, which needs a doubled cell. Its best pair of endings was relaxed in the same way, with its next if that was within 0.5 J/m², unless the potential put them over 1.5 J/m² behind the first search's best. They're ranked against single points of the first search's leading pair on that build, whose relaxed bare substrate they use where they share it. In that ranking the cuts' costs are from the bare slabs' DFT energies, with the potential's allowance for one face of a slab having relaxed more than the other. Any lead of under 0.4 J/m² then counts as a tie. Band edges are those of the unstrained bulk crystals in HSE06, plus any spin–orbit shift, lined up by the atoms' potentials in each slab's middle, and followed to the interface along any field there. The spin–orbit shifts of Ca₄Sb₂O are from r²SCAN in VASP.", "check_against_measurements": {"summary": "The valence offsets were compared with published measurements on 103 pairs, whatever face was measured, and the conduction offsets on 40, many of them derived from measured gaps. They were 0.91 and 0.93 eV off (root mean square). Half of the valence offsets were within 0.38 eV, but 19 missed by over 1 eV, and the worst by 3.9 eV. Sorted afterwards, those with a face that is said to be made neutral by a partly filled plane, or with a warning of a field, did no better than predicting no change, and those with a gap of over 6 eV were about 1.2 eV off. The work and the dipole are unchecked. About a fifth of the library was added after this comparison: most of its magnets, ordered alloys and semimetals, every crystal of over 24 atoms, and those with Pr, Nd or a noble gas.", "properties": {"valence offset": {"bar": "missed, with a mean error in a change of 0.92 eV, against a bar of 0.35 and 1.76 for predicting no change", "least_change_taken_as_resolved": "0.95 eV"}, "conduction offset": {"bar": "missed, with a mean error in a change of 0.70 eV, against a bar of 0.35 and 1.42 for predicting no change", "least_change_taken_as_resolved": "0.95 eV"}}}, "known_limit": "Our DFT code often warns that a k-mesh, which is shifted off Γ, lacks the crystal's symmetry. For 107 bulk crystals with that warning, the HSE06 gaps were within 0.1 eV of VASP's. Its effect on the slabs is untested.", "warnings": ["Nothing tests how far the two crystals would react in time, or whether this interface could be grown. Other faces, endings or oxygen contents can give very different values."], "caution": "Some of these results are doubtful; see the notes after them.", "substrate": {"formula": "Ca4Sb2O", "space_group": "I4/mmm", "lattice_lengths_A": [4.679, 4.679, 16.253], "face": "(001)", "cells_in_the_ending": 1, "outer_planes_before_relaxing": "Ca, Sb at 0.4 Å, Ca₂O at 2.7 Å", "on_the_relaxed_bare_face": "each element's outermost atom lies at a depth of 0.0 Å for Ca, 0.2 Å for Sb and 2.5 Å for O", "hse06_gap_eV": 1.36, "r2scan_rvv10_gap_without_spin_orbit_coupling_eV": 1.24, "spin_orbit_coupling_included": true, "bare_ionisation_energy_eV": 4.02, "bare_electron_affinity_eV": 2.65}, "film": {"formula": "MgSc2S4", "space_group": "Fd-3m", "lattice_lengths_A": [10.634, 10.634, 10.634], "face": "(100)", "cells_in_the_ending": 2, "outer_planes_before_relaxing": "Mg, Sc₄S₈ at 1.3 Å, Mg₂ at 2.7 Å", "on_the_relaxed_bare_face": "each element's outermost atom lies at a depth of 0.0 Å for S, 0.3 Å for Mg and 0.4 Å for Sc", "note": "The lattice lengths are the unstrained crystal's, and the bare levels the strained film's.", "hse06_gap_eV": 2.61, "r2scan_rvv10_gap_without_spin_orbit_coupling_eV": 1.96, "spin_orbit_coupling_included": false, "bare_ionisation_energy_eV": null, "bare_electron_affinity_eV": null}, "fit": "2 cells of MgSc₂S₄(100) on 5 of Ca₄Sb₂O(001), with [010] along [2-10], in 109.5 Å² and 203 atoms; the film is strained by −1.6% and −1.6% in the plane and +1.8% along its normal", "values": {"valence_offset_eV": -2.14, "conduction_offset_eV": -0.89, "work_of_separation_J_per_m2": 0.73, "shortest_distance_across_A": 2.78, "interface_dipole_eV": null, "alignment": "staggered (type II), with the lower conduction edge in MgSc₂S₄ and the higher valence edge in Ca₄Sb₂O"}, "standard_errors": {}, "definitions": {"valence_offset_eV": "The film's valence edge less the substrate's.", "conduction_offset_eV": "The film's conduction edge less the substrate's.", "work_of_separation_J_per_m2": "The energy to part the interface into two relaxed slabs, with the film still strained.", "shortest_distance_across_A": "The shortest distance between an atom of the substrate and one of the film.", "interface_dipole_eV": "How far joining raises the film's levels against the substrate's, from where a common vacuum level puts them."}, "search": ["the learned potential PET-MAD, with D3's dispersion, relaxed 32 placings in its first search and 32 more in its further one, and has a work of separation of 0.83 J/m² for the reported placing", "Ca₄Sb₂O ends, before relaxing and in one cell of its face, in Ca, Sb at 0.4 Å, Ca₂O at 2.7 Å", "MgSc₂S₄(100) is made neutral by a partly filled outer plane, and ends, before relaxing and in 2 cells of its face, in Mg, Sc₄S₈ at 1.3 Å, Mg₂ at 2.7 Å"], "other_endings": null, "bonding": "shortest distance across 2.78 Å (S–Ca, the film's atom first); contacts within 1.17 times their covalent radii and 0.7 Å of both atoms' shortest: S–Ca 4.6 per nm² at 2.78–3.04 Å, Mg–Sb 0.9 per nm² at 2.79 Å, Sc–Sb 2.7 per nm² at 3.02–3.44 Å, Sc–Ca 0.9 per nm² at 3.57 Å", "structure": {"cell_A": [[4.679, 9.358, 0.0], [-9.358, 4.679, 0.0], [0.0, 0.0, 53.76]], "symbols": "Ca Sb Ca Ca O Sb Ca Ca Sb Ca Ca O Sb Ca Ca Sb Ca Ca O Sb Ca Ca Sb Ca Ca O Sb Ca Ca Sb Ca Ca O Sb Ca Ca Sb Ca Ca O Sb Ca Ca Sb Ca Ca O Sb Ca Ca Sb Ca Ca O Sb Ca Ca Sb Ca Ca O Sb Ca Ca Sb Ca Ca O Sb Ca Ca Sb Ca Ca O Sb Ca Ca Sb Ca Ca O Sb Ca Ca Sb Ca Ca O Sb Ca Ca Sb Ca Ca O Sb Ca Ca Sb Ca Ca O Sb Ca Mg S S S S Sc Sc Sc Sc S S S S Mg Mg S S S S Sc Sc Sc Sc S S S S Mg Mg S S S S Sc Sc Sc Sc S S S S Mg Mg S S S S Sc Sc Sc Sc S S S S Mg Mg S S S S Sc Sc Sc Sc S S S S Mg Mg S S S S Sc Sc Sc Sc S S S S Mg Mg S S S S Sc Sc Sc Sc S S S S Mg", "substrate_atoms": 105, "positions_from_the_learned_potential_A": [[-4.68, 4.68, 6.53], [-2.34, 7.02, 6.77], [-2.34, 9.35, 9.06], [0.0, 7.02, 9.06], [-0.0, 9.36, 9.0], [-2.34, 7.02, 11.32], [-0.0, 9.36, 11.75], [-2.34, 7.02, 14.5], [-0.0, 9.36, 14.92], [-0.0, 7.02, 17.19], [-2.34, 9.36, 17.19], [-2.34, 7.02, 17.19], [-0.0, 9.36, 19.45], [-2.34, 7.02, 19.87], [-4.68, 4.68, 22.63], [-2.34, 7.02, 23.05], [-2.3, 4.69, 25.33], [-4.66, 7.01, 25.28], [-4.68, 4.64, 25.36], [-2.36, 7.09, 27.58], [0.37, 9.54, 28.86], [-4.68, 9.36, 6.53], [-2.34, 11.7, 6.77], [-7.02, 4.68, 9.06], [0.0, 11.7, 9.06], [-4.68, 4.68, 9.0], [-2.34, 11.7, 11.32], [-4.68, 4.68, 11.75], [-2.34, 11.7, 14.5], [-4.68, 4.68, 14.92], [-0.0, 11.7, 17.19], [-7.02, 4.68, 17.19], [-2.34, 11.7, 17.19], [-4.68, 4.68, 19.45], [-2.34, 11.7, 19.87], [-4.68, 9.36, 22.63], [-2.34, 11.7, 23.05], [-2.3, 9.36, 25.33], [-4.69, 11.68, 25.27], [-4.7, 9.34, 25.29], [-2.41, 11.59, 27.63], [-4.65, 4.64, 27.93], [-4.68, 14.04, 6.53], [-7.02, 7.02, 6.77], [-7.02, 9.35, 9.06], [-4.68, 7.02, 9.06], [-4.68, 9.36, 9.0], [-7.02, 7.02, 11.32], [-4.68, 9.36, 11.75], [-7.02, 7.02, 14.5], [-4.68, 9.36, 14.92], [-4.68, 7.02, 17.19], [2.34, 4.68, 17.19], [-7.02, 7.02, 17.19], [-4.68, 9.36, 19.45], [-7.02, 7.02, 19.87], [-9.36, 4.68, 22.63], [-7.02, 7.02, 23.05], [-7.01, 4.64, 25.3], [-0.01, 2.37, 25.32], [-9.35, 4.68, 25.39], [-7.0, 6.99, 27.52], [-4.77, 9.32, 27.84], [0.0, 4.68, 6.53], [2.34, 7.02, 6.77], [2.34, 9.35, 9.06], [-4.68, 11.7, 9.06], [-4.68, 14.04, 9.0], [2.34, 7.02, 11.32], [4.68, 9.36, 11.75], [2.34, 7.02, 14.5], [4.68, 9.36, 14.92], [-4.68, 11.7, 17.19], [2.34, 9.36, 17.19], [2.34, 7.02, 17.19], [4.68, 9.36, 19.45], [2.34, 7.02, 19.87], [0.0, 4.68, 22.63], [2.34, 7.02, 23.05], [2.3, 4.7, 25.24], [-0.01, 7.07, 25.3], [0.0, 4.69, 25.11], [2.3, 7.04, 27.45], [-4.64, 13.9, 27.86], [0.0, 9.36, 6.53], [-2.34, 2.34, 6.77], [-2.34, 4.68, 9.06], [0.0, 2.34, 9.06], [-0.0, 4.68, 9.0], [-2.34, 2.34, 11.32], [-0.0, 4.68, 11.75], [-2.34, 2.34, 14.5], [-0.0, 4.68, 14.92], [-0.0, 2.34, 17.19], [-2.34, 4.68, 17.19], [-2.34, 2.34, 17.19], [-0.0, 4.68, 19.45], [-2.34, 2.34, 19.87], [0.0, 9.36, 22.63], [-2.34, 2.34, 23.05], [2.31, 9.37, 25.32], [0.02, 11.65, 25.36], [0.01, 9.38, 24.99], [-2.22, 2.46, 27.66], [0.17, 4.84, 28.21], [-0.54, 0.83, 46.91], [-4.11, 5.08, 47.23], [-0.22, 6.37, 47.23], [3.02, 7.65, 47.23], [-7.46, 4.15, 47.22], [0.68, 8.65, 46.79], [-5.2, 2.88, 46.78], [-6.2, 6.36, 46.79], [1.96, 5.27, 46.78], [0.86, 2.87, 46.92], [-2.88, 1.63, 46.92], [-1.49, 9.91, 46.86], [-5.22, 8.67, 46.87], [-2.16, 5.71, 45.91], [-4.36, 12.29, 45.88], [-5.08, 2.7, 44.33], [-6.31, 6.39, 44.32], [1.98, 5.06, 44.33], [0.75, 8.74, 44.32], [-2.74, 1.66, 44.32], [-1.59, 9.75, 44.34], [-5.04, 8.6, 44.34], [0.73, 2.81, 44.32], [-2.75, 7.48, 44.21], [-1.56, 3.91, 44.21], [-0.42, 0.48, 44.36], [-3.87, 10.84, 44.12], [-5.67, 4.55, 42.91], [1.34, 6.88, 42.91], [0.7, 2.74, 41.73], [-5.0, 8.64, 41.73], [-1.64, 9.76, 41.73], [-2.66, 1.62, 41.73], [-3.91, 10.95, 41.61], [-0.4, 0.43, 41.61], [-1.57, 3.94, 41.61], [-2.74, 7.44, 41.61], [-3.83, 5.13, 41.49], [-7.49, 3.91, 41.49], [3.18, 7.47, 41.49], [-0.47, 6.25, 41.49], [-6.83, 8.03, 40.26], [0.19, 10.37, 40.26], [-0.37, 0.35, 39.02], [-1.59, 4.01, 39.02], [-2.71, 7.37, 39.02], [-3.93, 11.03, 39.02], [-7.42, 3.94, 38.9], [3.11, 7.45, 38.9], [-0.4, 6.28, 38.9], [-3.91, 5.11, 38.9], [1.92, 5.18, 38.79], [-6.22, 6.2, 38.79], [-5.1, 2.84, 38.79], [0.8, 8.54, 38.79], [-0.98, 2.18, 37.55], [-3.32, 9.2, 37.55], [-3.98, 5.08, 36.31], [-0.32, 6.3, 36.31], [3.03, 7.42, 36.31], [-7.34, 3.96, 36.31], [0.77, 8.61, 36.2], [-5.08, 2.77, 36.2], [-6.25, 6.28, 36.2], [1.94, 5.11, 36.2], [0.84, 2.79, 36.08], [-2.81, 1.57, 36.08], [-1.49, 9.81, 36.08], [-5.15, 8.59, 36.08], [-2.17, 5.75, 34.86], [-4.46, 12.59, 34.9], [-5.09, 2.62, 33.64], [-6.3, 6.44, 33.48], [2.01, 5.07, 33.58], [0.77, 8.59, 33.61], [-2.81, 1.55, 33.58], [-1.53, 9.67, 33.48], [-5.04, 8.66, 33.45], [0.73, 2.89, 33.54], [-2.8, 7.48, 33.27], [-1.65, 3.85, 33.42], [-0.41, 0.59, 33.72], [-3.79, 10.89, 33.31], [-5.65, 4.44, 32.25], [1.45, 6.83, 31.99], [0.52, 2.77, 30.92], [-4.9, 8.76, 30.68], [-1.52, 9.7, 30.9], [-2.74, 1.45, 31.06], [-3.61, 11.18, 30.78], [-0.45, 0.42, 31.33], [-1.83, 3.8, 30.92], [-2.63, 7.41, 30.63], [-4.01, 5.18, 30.6], [-7.49, 4.29, 30.64], [3.45, 7.55, 30.68], [-0.49, 6.04, 30.64], [-6.52, 6.83, 30.29]], "relaxed_positions_A": [[-4.68, 4.68, 6.53], [-2.34, 7.02, 6.77], [-2.34, 9.35, 9.06], [0.0, 7.02, 9.06], [-0.0, 9.36, 9.0], [-2.34, 7.02, 11.32], [0.0, 9.36, 11.75], [-2.34, 7.02, 14.5], [0.0, 9.36, 14.92], [0.0, 7.02, 17.19], [-2.34, 9.36, 17.19], [-2.34, 7.02, 17.19], [0.0, 9.36, 19.45], [-2.34, 7.02, 19.87], [-4.68, 4.68, 22.63], [-2.34, 7.02, 23.05], [-2.31, 4.7, 25.32], [-4.67, 7.02, 25.28], [-4.68, 4.65, 25.4], [-2.37, 7.12, 27.59], [0.31, 9.56, 28.79], [-4.68, 9.36, 6.53], [-2.34, 11.7, 6.77], [-7.02, 4.68, 9.06], [0.0, 11.7, 9.06], [-4.68, 4.68, 9.0], [-2.34, 11.7, 11.32], [-4.68, 4.68, 11.75], [-2.34, 11.7, 14.5], [-4.68, 4.68, 14.92], [0.0, 11.7, 17.19], [-7.02, 4.68, 17.19], [-2.34, 11.7, 17.19], [-4.68, 4.68, 19.45], [-2.34, 11.7, 19.87], [-4.68, 9.36, 22.63], [-2.34, 11.7, 23.05], [-2.31, 9.37, 25.32], [-4.7, 11.68, 25.27], [-4.7, 9.35, 25.32], [-2.39, 11.59, 27.65], [-4.66, 4.65, 27.92], [-4.68, 14.04, 6.53], [-7.02, 7.02, 6.77], [-7.02, 9.35, 9.06], [-4.68, 7.02, 9.06], [-4.68, 9.36, 9.0], [-7.02, 7.02, 11.32], [-4.68, 9.36, 11.75], [-7.02, 7.02, 14.5], [-4.68, 9.36, 14.92], [-4.68, 7.02, 17.19], [2.34, 4.68, 17.19], [-7.02, 7.02, 17.19], [-4.68, 9.36, 19.45], [-7.02, 7.02, 19.87], [-9.36, 4.68, 22.63], [-7.02, 7.02, 23.05], [-7.01, 4.65, 25.3], [-0.01, 2.37, 25.33], [-9.35, 4.68, 25.42], [-7.01, 6.99, 27.5], [-4.79, 9.33, 27.84], [0.0, 4.68, 6.53], [2.34, 7.02, 6.77], [2.34, 9.35, 9.06], [-4.68, 11.7, 9.06], [-4.68, 14.04, 9.0], [2.34, 7.02, 11.32], [4.68, 9.36, 11.75], [2.34, 7.02, 14.5], [4.68, 9.36, 14.92], [-4.68, 11.7, 17.19], [2.34, 9.36, 17.19], [2.34, 7.02, 17.19], [4.68, 9.36, 19.45], [2.34, 7.02, 19.87], [0.0, 4.68, 22.63], [2.34, 7.02, 23.05], [2.3, 4.72, 25.25], [-0.01, 7.08, 25.3], [-0.0, 4.7, 25.23], [2.28, 7.06, 27.45], [-4.65, 13.91, 27.84], [0.0, 9.36, 6.53], [-2.34, 2.34, 6.77], [-2.34, 4.68, 9.06], [0.0, 2.34, 9.06], [-0.0, 4.68, 9.0], [-2.34, 2.34, 11.32], [0.0, 4.68, 11.75], [-2.34, 2.34, 14.5], [0.0, 4.68, 14.92], [0.0, 2.34, 17.19], [-2.34, 4.68, 17.19], [-2.34, 2.34, 17.19], [0.0, 4.68, 19.45], [-2.34, 2.34, 19.87], [0.0, 9.36, 22.63], [-2.34, 2.34, 23.05], [2.3, 9.37, 25.31], [0.02, 11.66, 25.35], [0.01, 9.39, 25.0], [-2.21, 2.47, 27.69], [0.11, 4.86, 28.07], [-0.53, 0.79, 46.92], [-4.1, 5.04, 47.24], [-0.2, 6.34, 47.24], [3.03, 7.62, 47.24], [-7.45, 4.12, 47.24], [0.7, 8.62, 46.81], [-5.18, 2.85, 46.8], [-6.19, 6.32, 46.81], [1.98, 5.23, 46.8], [0.87, 2.84, 46.93], [-2.86, 1.6, 46.93], [-1.48, 9.88, 46.88], [-5.2, 8.64, 46.88], [-2.15, 5.68, 45.92], [-4.34, 12.26, 45.89], [-5.07, 2.67, 44.34], [-6.29, 6.35, 44.34], [1.99, 5.02, 44.34], [0.76, 8.71, 44.34], [-2.73, 1.62, 44.33], [-1.58, 9.72, 44.35], [-5.03, 8.57, 44.35], [0.75, 2.78, 44.33], [-2.73, 7.44, 44.23], [-1.55, 3.88, 44.23], [-0.4, 0.44, 44.37], [-3.86, 10.81, 44.14], [-5.65, 4.52, 42.92], [1.35, 6.85, 42.92], [0.71, 2.71, 41.74], [-4.99, 8.61, 41.74], [-1.63, 9.73, 41.74], [-2.65, 1.59, 41.74], [-3.9, 10.92, 41.62], [-0.39, 0.39, 41.62], [-1.56, 3.9, 41.62], [-2.73, 7.41, 41.62], [-3.82, 5.1, 41.51], [-7.48, 3.88, 41.51], [3.2, 7.44, 41.51], [-0.46, 6.22, 41.51], [-6.82, 8.0, 40.27], [0.2, 10.34, 40.27], [-0.36, 0.32, 39.03], [-1.58, 3.98, 39.03], [-2.7, 7.34, 39.03], [-3.92, 11.0, 39.03], [-7.4, 3.9, 38.92], [3.12, 7.41, 38.92], [-0.39, 6.24, 38.92], [-3.89, 5.07, 38.92], [1.93, 5.15, 38.8], [-6.21, 6.17, 38.8], [-5.09, 2.81, 38.8], [0.81, 8.51, 38.8], [-0.97, 2.15, 37.56], [-3.31, 9.17, 37.56], [-3.97, 5.05, 36.33], [-0.31, 6.27, 36.33], [3.05, 7.39, 36.33], [-7.33, 3.93, 36.33], [0.78, 8.58, 36.21], [-5.06, 2.73, 36.21], [-6.23, 6.24, 36.21], [1.95, 5.07, 36.21], [0.86, 2.76, 36.09], [-2.8, 1.54, 36.09], [-1.48, 9.78, 36.09], [-5.14, 8.56, 36.09], [-2.16, 5.71, 34.85], [-4.44, 12.56, 34.89], [-5.09, 2.59, 33.66], [-6.29, 6.4, 33.53], [2.02, 5.05, 33.6], [0.79, 8.55, 33.63], [-2.8, 1.53, 33.57], [-1.52, 9.62, 33.46], [-5.02, 8.63, 33.41], [0.74, 2.87, 33.53], [-2.79, 7.43, 33.27], [-1.65, 3.82, 33.4], [-0.41, 0.56, 33.74], [-3.76, 10.85, 33.31], [-5.61, 4.43, 32.27], [1.45, 6.8, 31.96], [0.53, 2.72, 30.96], [-4.88, 8.72, 30.7], [-1.5, 9.66, 30.9], [-2.74, 1.38, 31.06], [-3.55, 11.19, 30.76], [-0.44, 0.38, 31.34], [-1.83, 3.74, 30.86], [-2.61, 7.36, 30.59], [-3.99, 5.14, 30.6], [-7.47, 4.27, 30.69], [3.49, 7.5, 30.7], [-0.48, 5.97, 30.63], [-6.53, 6.83, 30.24]], "largest_force_eV_per_A": 0.03}, "notes_on_the_results": {"warnings": ["MgSc₂S₄'s bare levels, and so the dipole, are those of its partly filled plane, and may be far from a real surface's. So may the line-up, where the crystals hardly bond.", "The joined cell has rearranged, moving an atom of Mg in MgSc₂S₄ by 1.4 Å, and another search could end elsewhere.", "The crystals have begun to react or mix, and the values include that. These atoms have lost at least half of their shortest bonds to their own crystal, and are bonded to the other: 1 Ca of Ca₄Sb₂O (from O to S).", "Alone, the slab of MgSc₂S₄ has rearranged, moving an atom of Mg by 2.0 Å. Its bare levels are that slab's, and the work is measured against it.", "The comparison with measurements was made on an earlier build than this pair's runs, and wasn't repeated on theirs."], "why_null": "Values of bare_ionisation_energy_eV, bare_electron_affinity_eV, interface_dipole_eV and other_endings that aren't known to be sound are left out."}, "run_times": ["structure search with the learned potential PET-MAD and D3 (203 atoms): 430 s on 16 vCPUs (AMD EPYC).", "r²SCAN+rVV10 potentials and edges of a bulk crystal in our DFT code, 2 runs (7 to 14 atoms): 9 to 10 s each on 16 vCPUs (AMD EPYC).", "HSE06 band edges of a bulk crystal in our DFT code, 2 runs (7 to 14 atoms): 9 to 12 s each on 16 vCPUs (AMD EPYC).", "r²SCAN+rVV10 relaxation of a slab in our DFT code, 3 runs (98 to 203 atoms): 36 to 1,324 s each on 16 vCPUs (AMD EPYC, Intel Xeon).", "r²SCAN+rVV10 single point of a slab in our DFT code, 3 runs (98 to 203 atoms): 32 to 343 s each on 16 vCPUs (AMD EPYC, Intel Xeon).", "structure search with the learned potential PET-MAD and D3 (203 atoms): 287 s on 16 vCPUs (Intel Xeon).", "r²SCAN+rVV10 single point of a slab in our DFT code, 2 runs (203 atoms): 207 to 266 s each on 16 vCPUs (AMD EPYC, Intel Xeon).", "r²SCAN+rVV10 single point of a slab in our DFT code, 3 runs (98 to 105 atoms): 47 to 79 s each on 8 vCPUs (AMD EPYC).", "potentials and band edges of a bulk crystal in our DFT code, in r²SCAN+rVV10, 2 runs (7 to 14 atoms): 8 to 10 s each on 16 vCPUs (AMD EPYC, Intel Xeon).", "r²SCAN+rVV10 relaxation of a slab in our DFT code (203 atoms): 894 s on 32 vCPUs (Intel Xeon).", "r²SCAN+rVV10 relaxation of a slab in our DFT code (98 atoms): 239 s on 16 vCPUs (Intel Xeon).", "energies of bare slabs, with their faces cut and relaxed, in the learned potential PET-MAD with D3 (98 atoms): 76 s on 4 vCPUs (Intel Xeon).", "HSE06 band edges of Ca₄Sb₂O, at listed points and over the zone, in our DFT code (7 atoms): 13 s on 16 vCPUs (Intel Xeon).", "HSE06 band edges of MgSc₂S₄, at listed points and over the zone, in our DFT code (14 atoms): 20 s on 16 vCPUs (Intel Xeon)."]}